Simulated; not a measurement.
{"series": "Thermal ALD from [RuCl2(CO)3]2 and Si2H6", "what_changes": "the film or its face", "about": "These values are gathered from the members' own records, and the series may have further members that aren't given here. A pair of members is compared in the methods that have both. The methods disagree on it if two put it in opposite orders, each by more than any stated margin, and it's otherwise too close to tell if one is within that margin. Signs are counted likewise. A percentage is null where the mean size is within the margin. Agreement between methods doesn't show that they're right.", "quantities": [{"quantity": "the lowest temperature at which the precursor by itself goes on depositing its metal, or a carbide, nitride, oxide or phosphide of it, in K", "methods_and_checks": ["Our own mean-field simulations of thermal ALD on one face of the film, every 25 °C from 50 to 650 °C, with rate constants from plane-wave DFT: rev-vdW-DF2's structures and vibrations, and each functional's single points. Doses are 10 Pa of the precursor for 2 s and 100 Pa of each co-reactant for 10 s. optB88-vdW is close kin to rev-vdW-DF2, and RPBE has no dispersion, which can give a molecule a false barrier to landing. The model has only the film's own surface and buries free carbon only where a quantity says so, so it can miss the decomposition that ends a real window. It assumes that by-products never return, so that an uphill cycle can run, that a dose of Si or B limits itself, and that just one layer of a compound film can react in a cycle, and mixes freely. It also assumes that H and a co-reactant's own species don't crowd the precursor's, though in DFT's layers they do. Many windows rest on that, so a note gives rev-vdW-DF2's value with shared crowding where it differs. Each cycle has its own list of steps, whose choice can change a carbon-bearing precursor's growth hundreds of times, and decide whether there is any. A full layer can jam, since a step's products need their whole size in it, which can give a false lack of growth. Growth can be very sensitive to those sizes: making one residue 7% smaller cut one cycle's a hundredfold, and giving fragments that differ only in H their own sizes, in place of one, moved some onsets by over 200 K, in several functionals alike. Growth counts as the film's where it's near its composition, the precursor doesn't go on depositing with its residues, and no one foreign solid stays favoured, with over one atom a nm² of its foreign elements on the face, through all the doses (in unlimited growth, the precursor's) of the last cycle, or of most of the last ones where they swing. One usually is after some dose, so a real film may be impure. Growth doesn't count as self-limited where a longer dose of the precursor, or of a co-reactant with Al or Zn, was found to raise the deposit steeply, to several layers. All four functionals put every checked deposition from a halide, a carbonyl or RuO4 too far uphill, by about half of its enthalpy's mean size, so a lack of growth, or etching, may be false even where they agree. This model missed our pass mark against published processes (70% of each outcome right, and temperatures within 50 K, better than guessing their median and 75% in order). So did an earlier version, whose cases guided its changes. It ran at its own doses, on flat faces, and is fitted to no case, but wasn't built blind to any. Growth counted, self-limited or not, at any temperature that the paper tried, unless one foreign solid stayed favoured. The figures are rev-vdW-DF2's. Its new cases are too few for a pass. Of 6 processes that grew the metal, it grew it in 3, but all of those are just old cases with one more dose. In 6 that grew an oxide or a nitride, it grew no metal, but nothing else either. For 7 precursors, its temperatures of decomposition were a mean 219 K from the published ones (42% of the absolute temperature; +162 K with its sign), or 120 K (23%; +40 K) if their carbon can become graphite, against 85 K for guessing their median. Many of the published ones are only upper bounds, and one is disputed. On the old cases, which are no test of the changes, it grew the metal in 19 of the 24 that did (RPBE in 4, and rev-vdW-DF2 in 2 if every adsorbate crowds every other), and wrongly in 3 of the 11 that didn't. It was off by 78 K (16%; +58 K) in 18 lowest reported temperatures of growth, against 47 K for guessing, and by 267 K (50%; +255 K) in 8 of decomposition, or 126 K (24%; +37 K) with graphite, against 86 K. Temperatures outside 50 to 650 °C count as those ends, and without graphite 9 of the 15 precursors didn't decompose below 650 °C. Most of the processes that grew the metal burn the ligands of Ru, Rh or Ir, and none confirms the model's growth from a chloride, or of a silicide or an aluminide. The model also missed our pass mark on published processes for Co, Cu, Ni, Pt, W and four nitrides, with no silicide or aluminide among them. They were listed beforehand, but the model was then changed after runs on closely related cycles, and a few weren't calculated. In rev-vdW-DF2 it grew the metal in 13 of 15 that did (7 if every adsorbate crowds every other, and 4 in RPBE), though two of those were only a Cu precursor's own decomposition. The count stayed at 13 until more of nitrogen's steps were added, which made it 14, but that came after these results had been seen, so the gain is no test. It grew the metal in just 2 of 12 more that had been set aside as poorer tests. It grew a conducting nitride in 2 of 10 that did, and only from 450 °C. Of 28 that gave an oxide, another nitride or nothing, it wrongly grew the conductor in 11 (4 with that crowding), and nothing in 14. With O₂ or O₃ as the only co-reactant, all 12 processes of Co, Cu, Ni and W really gave oxides, but it gave the metal in 7. It was off by a mean 122 K (23% of the absolute temperature; +89 K with its sign) in 11 lowest reported temperatures of growth, most of all on the nitrides, against 79 K for guessing their median. In 11 temperatures of decomposition, many only bounds and none on Cu or Ni, it was off by 264 K (51%; +264 K), or 135 K (26%; +84 K) with graphite, against 66 K. Those figures count as 650 °C the 2 that didn't grow below that, and the 7 that didn't decompose (1 with graphite)."], "members": [{"member": "CsCl-type RuSi(110)", "note": "Any metal from the precursor by itself grows at this compound face's rates, though it would soon cover the face, so such growth may be false. The precursor's carbon has no sink in the model's main runs, so any that stays shuts the face, and limits the growth by assumption. A lack of deposition by the precursor alone, or a window's upper end, is therefore no sign that it's stable. In the other limit, if its carbon can also become graphite with no barrier, which may be too easy, the precursor alone first goes on depositing at 300 °C in rev-vdW-DF2. Only bare C atoms and chains become graphite, so any other fragments can jam the face, and delay that by over 100 K. RuCl3 (which is assumed to be as volatile as RuI3) leaves as fast as its vapour pressure in the model allows at 400 to 525 °C in rev-vdW-DF2; 350 to 550 °C in r²SCAN+rVV10; 425 to 550 °C in optB88-vdW. That rate is an upper bound, and the pressure can be several powers of ten off, so any etching, onset or end of growth there is unsure.", "rev-vdW-DF2": 573.0, "r²SCAN+rVV10": 573.0, "optB88-vdW": 573.0, "RPBE": 523.0}, {"member": "Ru(0001)", "note": "The precursor's carbon has no sink in the model's main runs, so any that stays shuts the face, and limits the growth by assumption. A lack of deposition by the precursor alone, or a window's upper end, is therefore no sign that it's stable. In the other limit, if its carbon can also become graphite with no barrier, which may be too easy, the precursor alone first goes on depositing at 300 °C in rev-vdW-DF2. Only bare C atoms and chains become graphite, so any other fragments can jam the face, and delay that by over 100 K. RuCl3 (which is assumed to be as volatile as RuI3) leaves as fast as its vapour pressure in the model allows at 425 to 475 °C in rev-vdW-DF2; 375 to 550 °C in r²SCAN+rVV10; 425 to 525 °C in optB88-vdW. That rate is an upper bound, and the pressure can be several powers of ten off, so any etching, onset or end of growth there is unsure.", "rev-vdW-DF2": 573.0, "r²SCAN+rVV10": 623.0, "optB88-vdW": 598.0, "RPBE": 623.0}], "agreement": {"margin": 25.0, "all methods but RPBE": {"on_each_member's_sign": {"agree": 2, "disagree": 0}, "on_each_pair's_order": {"agree": 0, "disagree": 0, "too_close_to_tell": 1}}, "all methods": {"on_each_member's_sign": {"agree": 2, "disagree": 0}, "on_each_pair's_order": {"agree": 0, "disagree": 0, "too_close_to_tell": 1}}, "r²SCAN+rVV10 against rev-vdW-DF2": {"on_each_member's_sign": {"agree": 2, "disagree": 0}, "on_each_pair's_order": {"agree": 0, "disagree": 0, "too_close_to_tell": 1}, "mean_difference": 25.0, "mean_absolute_difference_as_percent_of_the_mean_size": 4.4, "mean_absolute_difference_in_changes_between_members_as_percent_of_their_mean_size": null}, "optB88-vdW against rev-vdW-DF2": {"on_each_member's_sign": {"agree": 2, "disagree": 0}, "on_each_pair's_order": {"agree": 0, "disagree": 0, "too_close_to_tell": 1}, "mean_difference": 12.5, "mean_absolute_difference_as_percent_of_the_mean_size": 2.2, "mean_absolute_difference_in_changes_between_members_as_percent_of_their_mean_size": null}, "RPBE against rev-vdW-DF2": {"on_each_member's_sign": {"agree": 2, "disagree": 0}, "on_each_pair's_order": {"agree": 0, "disagree": 0, "too_close_to_tell": 1}, "mean_difference": 0.0, "mean_absolute_difference_as_percent_of_the_mean_size": 8.7, "mean_absolute_difference_in_changes_between_members_as_percent_of_their_mean_size": null}}}, {"quantity": "the lowest temperature at which the precursor by itself goes on depositing if its carbon can also become graphite with no barrier, in K", "methods_and_checks": ["Our own mean-field simulations of thermal ALD on one face of the film, every 25 °C from 50 to 650 °C, with rate constants from plane-wave DFT: rev-vdW-DF2's structures and vibrations, and each functional's single points. Doses are 10 Pa of the precursor for 2 s and 100 Pa of each co-reactant for 10 s. optB88-vdW is close kin to rev-vdW-DF2, and RPBE has no dispersion, which can give a molecule a false barrier to landing. The model has only the film's own surface and buries free carbon only where a quantity says so, so it can miss the decomposition that ends a real window. It assumes that by-products never return, so that an uphill cycle can run, that a dose of Si or B limits itself, and that just one layer of a compound film can react in a cycle, and mixes freely. It also assumes that H and a co-reactant's own species don't crowd the precursor's, though in DFT's layers they do. Many windows rest on that, so a note gives rev-vdW-DF2's value with shared crowding where it differs. Each cycle has its own list of steps, whose choice can change a carbon-bearing precursor's growth hundreds of times, and decide whether there is any. A full layer can jam, since a step's products need their whole size in it, which can give a false lack of growth. Growth can be very sensitive to those sizes: making one residue 7% smaller cut one cycle's a hundredfold, and giving fragments that differ only in H their own sizes, in place of one, moved some onsets by over 200 K, in several functionals alike. Growth counts as the film's where it's near its composition, the precursor doesn't go on depositing with its residues, and no one foreign solid stays favoured, with over one atom a nm² of its foreign elements on the face, through all the doses (in unlimited growth, the precursor's) of the last cycle, or of most of the last ones where they swing. One usually is after some dose, so a real film may be impure. Growth doesn't count as self-limited where a longer dose of the precursor, or of a co-reactant with Al or Zn, was found to raise the deposit steeply, to several layers. All four functionals put every checked deposition from a halide, a carbonyl or RuO4 too far uphill, by about half of its enthalpy's mean size, so a lack of growth, or etching, may be false even where they agree. This model missed our pass mark against published processes (70% of each outcome right, and temperatures within 50 K, better than guessing their median and 75% in order). So did an earlier version, whose cases guided its changes. It ran at its own doses, on flat faces, and is fitted to no case, but wasn't built blind to any. Growth counted, self-limited or not, at any temperature that the paper tried, unless one foreign solid stayed favoured. The figures are rev-vdW-DF2's. Its new cases are too few for a pass. Of 6 processes that grew the metal, it grew it in 3, but all of those are just old cases with one more dose. In 6 that grew an oxide or a nitride, it grew no metal, but nothing else either. For 7 precursors, its temperatures of decomposition were a mean 219 K from the published ones (42% of the absolute temperature; +162 K with its sign), or 120 K (23%; +40 K) if their carbon can become graphite, against 85 K for guessing their median. Many of the published ones are only upper bounds, and one is disputed. On the old cases, which are no test of the changes, it grew the metal in 19 of the 24 that did (RPBE in 4, and rev-vdW-DF2 in 2 if every adsorbate crowds every other), and wrongly in 3 of the 11 that didn't. It was off by 78 K (16%; +58 K) in 18 lowest reported temperatures of growth, against 47 K for guessing, and by 267 K (50%; +255 K) in 8 of decomposition, or 126 K (24%; +37 K) with graphite, against 86 K. Temperatures outside 50 to 650 °C count as those ends, and without graphite 9 of the 15 precursors didn't decompose below 650 °C. Most of the processes that grew the metal burn the ligands of Ru, Rh or Ir, and none confirms the model's growth from a chloride, or of a silicide or an aluminide. The model also missed our pass mark on published processes for Co, Cu, Ni, Pt, W and four nitrides, with no silicide or aluminide among them. They were listed beforehand, but the model was then changed after runs on closely related cycles, and a few weren't calculated. In rev-vdW-DF2 it grew the metal in 13 of 15 that did (7 if every adsorbate crowds every other, and 4 in RPBE), though two of those were only a Cu precursor's own decomposition. The count stayed at 13 until more of nitrogen's steps were added, which made it 14, but that came after these results had been seen, so the gain is no test. It grew the metal in just 2 of 12 more that had been set aside as poorer tests. It grew a conducting nitride in 2 of 10 that did, and only from 450 °C. Of 28 that gave an oxide, another nitride or nothing, it wrongly grew the conductor in 11 (4 with that crowding), and nothing in 14. With O₂ or O₃ as the only co-reactant, all 12 processes of Co, Cu, Ni and W really gave oxides, but it gave the metal in 7. It was off by a mean 122 K (23% of the absolute temperature; +89 K with its sign) in 11 lowest reported temperatures of growth, most of all on the nitrides, against 79 K for guessing their median. In 11 temperatures of decomposition, many only bounds and none on Cu or Ni, it was off by 264 K (51%; +264 K), or 135 K (26%; +84 K) with graphite, against 66 K. Those figures count as 650 °C the 2 that didn't grow below that, and the 7 that didn't decompose (1 with graphite)."], "members": [{"member": "CsCl-type RuSi(110)", "note": "Any metal from the precursor by itself grows at this compound face's rates, though it would soon cover the face, so such growth may be false. The precursor's carbon has no sink in the model's main runs, so any that stays shuts the face, and limits the growth by assumption. A lack of deposition by the precursor alone, or a window's upper end, is therefore no sign that it's stable. In the other limit, if its carbon can also become graphite with no barrier, which may be too easy, the precursor alone first goes on depositing at 300 °C in rev-vdW-DF2. Only bare C atoms and chains become graphite, so any other fragments can jam the face, and delay that by over 100 K. RuCl3 (which is assumed to be as volatile as RuI3) leaves as fast as its vapour pressure in the model allows at 400 to 525 °C in rev-vdW-DF2; 350 to 550 °C in r²SCAN+rVV10; 425 to 550 °C in optB88-vdW. That rate is an upper bound, and the pressure can be several powers of ten off, so any etching, onset or end of growth there is unsure.", "rev-vdW-DF2": 573.0, "r²SCAN+rVV10": 573.0, "optB88-vdW": 573.0, "RPBE": 523.0}, {"member": "Ru(0001)", "note": "The precursor's carbon has no sink in the model's main runs, so any that stays shuts the face, and limits the growth by assumption. A lack of deposition by the precursor alone, or a window's upper end, is therefore no sign that it's stable. In the other limit, if its carbon can also become graphite with no barrier, which may be too easy, the precursor alone first goes on depositing at 300 °C in rev-vdW-DF2. Only bare C atoms and chains become graphite, so any other fragments can jam the face, and delay that by over 100 K. RuCl3 (which is assumed to be as volatile as RuI3) leaves as fast as its vapour pressure in the model allows at 425 to 475 °C in rev-vdW-DF2; 375 to 550 °C in r²SCAN+rVV10; 425 to 525 °C in optB88-vdW. That rate is an upper bound, and the pressure can be several powers of ten off, so any etching, onset or end of growth there is unsure.", "rev-vdW-DF2": 573.0, "r²SCAN+rVV10": 623.0, "optB88-vdW": 598.0, "RPBE": 623.0}], "agreement": {"margin": 25.0, "all methods but RPBE": {"on_each_member's_sign": {"agree": 2, "disagree": 0}, "on_each_pair's_order": {"agree": 0, "disagree": 0, "too_close_to_tell": 1}}, "all methods": {"on_each_member's_sign": {"agree": 2, "disagree": 0}, "on_each_pair's_order": {"agree": 0, "disagree": 0, "too_close_to_tell": 1}}, "r²SCAN+rVV10 against rev-vdW-DF2": {"on_each_member's_sign": {"agree": 2, "disagree": 0}, "on_each_pair's_order": {"agree": 0, "disagree": 0, "too_close_to_tell": 1}, "mean_difference": 25.0, "mean_absolute_difference_as_percent_of_the_mean_size": 4.4, "mean_absolute_difference_in_changes_between_members_as_percent_of_their_mean_size": null}, "optB88-vdW against rev-vdW-DF2": {"on_each_member's_sign": {"agree": 2, "disagree": 0}, "on_each_pair's_order": {"agree": 0, "disagree": 0, "too_close_to_tell": 1}, "mean_difference": 12.5, "mean_absolute_difference_as_percent_of_the_mean_size": 2.2, "mean_absolute_difference_in_changes_between_members_as_percent_of_their_mean_size": null}, "RPBE against rev-vdW-DF2": {"on_each_member's_sign": {"agree": 2, "disagree": 0}, "on_each_pair's_order": {"agree": 0, "disagree": 0, "too_close_to_tell": 1}, "mean_difference": 0.0, "mean_absolute_difference_as_percent_of_the_mean_size": 8.7, "mean_absolute_difference_in_changes_between_members_as_percent_of_their_mean_size": null}}}, {"quantity": "the width of the film's window of self-limited growth up to 400 °C, in K (25 for each temperature in it)", "methods_and_checks": ["Our own mean-field simulations of thermal ALD on one face of the film, every 25 °C from 50 to 650 °C, with rate constants from plane-wave DFT: rev-vdW-DF2's structures and vibrations, and each functional's single points. Doses are 10 Pa of the precursor for 2 s and 100 Pa of each co-reactant for 10 s. optB88-vdW is close kin to rev-vdW-DF2, and RPBE has no dispersion, which can give a molecule a false barrier to landing. The model has only the film's own surface and buries free carbon only where a quantity says so, so it can miss the decomposition that ends a real window. It assumes that by-products never return, so that an uphill cycle can run, that a dose of Si or B limits itself, and that just one layer of a compound film can react in a cycle, and mixes freely. It also assumes that H and a co-reactant's own species don't crowd the precursor's, though in DFT's layers they do. Many windows rest on that, so a note gives rev-vdW-DF2's value with shared crowding where it differs. Each cycle has its own list of steps, whose choice can change a carbon-bearing precursor's growth hundreds of times, and decide whether there is any. A full layer can jam, since a step's products need their whole size in it, which can give a false lack of growth. Growth can be very sensitive to those sizes: making one residue 7% smaller cut one cycle's a hundredfold, and giving fragments that differ only in H their own sizes, in place of one, moved some onsets by over 200 K, in several functionals alike. Growth counts as the film's where it's near its composition, the precursor doesn't go on depositing with its residues, and no one foreign solid stays favoured, with over one atom a nm² of its foreign elements on the face, through all the doses (in unlimited growth, the precursor's) of the last cycle, or of most of the last ones where they swing. One usually is after some dose, so a real film may be impure. Growth doesn't count as self-limited where a longer dose of the precursor, or of a co-reactant with Al or Zn, was found to raise the deposit steeply, to several layers. All four functionals put every checked deposition from a halide, a carbonyl or RuO4 too far uphill, by about half of its enthalpy's mean size, so a lack of growth, or etching, may be false even where they agree. This model missed our pass mark against published processes (70% of each outcome right, and temperatures within 50 K, better than guessing their median and 75% in order). So did an earlier version, whose cases guided its changes. It ran at its own doses, on flat faces, and is fitted to no case, but wasn't built blind to any. Growth counted, self-limited or not, at any temperature that the paper tried, unless one foreign solid stayed favoured. The figures are rev-vdW-DF2's. Its new cases are too few for a pass. Of 6 processes that grew the metal, it grew it in 3, but all of those are just old cases with one more dose. In 6 that grew an oxide or a nitride, it grew no metal, but nothing else either. For 7 precursors, its temperatures of decomposition were a mean 219 K from the published ones (42% of the absolute temperature; +162 K with its sign), or 120 K (23%; +40 K) if their carbon can become graphite, against 85 K for guessing their median. Many of the published ones are only upper bounds, and one is disputed. On the old cases, which are no test of the changes, it grew the metal in 19 of the 24 that did (RPBE in 4, and rev-vdW-DF2 in 2 if every adsorbate crowds every other), and wrongly in 3 of the 11 that didn't. It was off by 78 K (16%; +58 K) in 18 lowest reported temperatures of growth, against 47 K for guessing, and by 267 K (50%; +255 K) in 8 of decomposition, or 126 K (24%; +37 K) with graphite, against 86 K. Temperatures outside 50 to 650 °C count as those ends, and without graphite 9 of the 15 precursors didn't decompose below 650 °C. Most of the processes that grew the metal burn the ligands of Ru, Rh or Ir, and none confirms the model's growth from a chloride, or of a silicide or an aluminide. The model also missed our pass mark on published processes for Co, Cu, Ni, Pt, W and four nitrides, with no silicide or aluminide among them. They were listed beforehand, but the model was then changed after runs on closely related cycles, and a few weren't calculated. In rev-vdW-DF2 it grew the metal in 13 of 15 that did (7 if every adsorbate crowds every other, and 4 in RPBE), though two of those were only a Cu precursor's own decomposition. The count stayed at 13 until more of nitrogen's steps were added, which made it 14, but that came after these results had been seen, so the gain is no test. It grew the metal in just 2 of 12 more that had been set aside as poorer tests. It grew a conducting nitride in 2 of 10 that did, and only from 450 °C. Of 28 that gave an oxide, another nitride or nothing, it wrongly grew the conductor in 11 (4 with that crowding), and nothing in 14. With O₂ or O₃ as the only co-reactant, all 12 processes of Co, Cu, Ni and W really gave oxides, but it gave the metal in 7. It was off by a mean 122 K (23% of the absolute temperature; +89 K with its sign) in 11 lowest reported temperatures of growth, most of all on the nitrides, against 79 K for guessing their median. In 11 temperatures of decomposition, many only bounds and none on Cu or Ni, it was off by 264 K (51%; +264 K), or 135 K (26%; +84 K) with graphite, against 66 K. Those figures count as 650 °C the 2 that didn't grow below that, and the 7 that didn't decompose (1 with graphite)."], "members": [{"member": "CsCl-type RuSi(110)", "note": "Any metal from the precursor by itself grows at this compound face's rates, though it would soon cover the face, so such growth may be false. The precursor's carbon has no sink in the model's main runs, so any that stays shuts the face, and limits the growth by assumption. A lack of deposition by the precursor alone, or a window's upper end, is therefore no sign that it's stable. In the other limit, if its carbon can also become graphite with no barrier, which may be too easy, the precursor alone first goes on depositing at 300 °C in rev-vdW-DF2. Only bare C atoms and chains become graphite, so any other fragments can jam the face, and delay that by over 100 K. RuCl3 (which is assumed to be as volatile as RuI3) leaves as fast as its vapour pressure in the model allows at 400 to 525 °C in rev-vdW-DF2; 350 to 550 °C in r²SCAN+rVV10; 425 to 550 °C in optB88-vdW. That rate is an upper bound, and the pressure can be several powers of ten off, so any etching, onset or end of growth there is unsure. At 125 °C in r²SCAN+rVV10; 50 °C in RPBE the cycles don't settle, but swing, and their mean is given. Such swings need the model's uniform layer, and may not be real. In rev-vdW-DF2 at 175 to 400 °C a dose converts or removes nearly all of the main solid in the one layer within reach, so with a deeper reach it might go on.", "rev-vdW-DF2": 0.0, "r²SCAN+rVV10": 0.0, "optB88-vdW": 0.0, "RPBE": 0.0}, {"member": "Ru(0001)", "note": "With shared crowding, 0 K. At 250 °C rev-vdW-DF2 favours solid Ru2Si3 after Si2H6, by 1.09 eV an atom. The model keeps such atoms on top, for another dose to remove, so a real film may be less pure, or that solid. The precursor's carbon has no sink in the model's main runs, so any that stays shuts the face, and limits the growth by assumption. A lack of deposition by the precursor alone, or a window's upper end, is therefore no sign that it's stable. In the other limit, if its carbon can also become graphite with no barrier, which may be too easy, the precursor alone first goes on depositing at 300 °C in rev-vdW-DF2. Only bare C atoms and chains become graphite, so any other fragments can jam the face, and delay that by over 100 K. RuCl3 (which is assumed to be as volatile as RuI3) leaves as fast as its vapour pressure in the model allows at 425 to 475 °C in rev-vdW-DF2; 375 to 550 °C in r²SCAN+rVV10; 425 to 525 °C in optB88-vdW. That rate is an upper bound, and the pressure can be several powers of ten off, so any etching, onset or end of growth there is unsure.", "r²SCAN+rVV10": 200.0}]}]}